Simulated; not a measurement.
{"formula": "Ba4Cr2NbS9", "space_group": "P321", "property": "magnetic ground state among collinear orders", "method": {"name": "r²SCAN", "program": "dft", "known_error": "On insulators without a U in our tests, it told rightly whether a magnet has a net moment or is an antiferromagnet in 124 of 135, missed measured ordered moments by 0.4 μB on average, and gave an order to 9 of 22 that really have none. Its competing phases and elements may have used any of our builds. Put on one zero, their energies agreed within 0.13 meV per atom in nine of ten, but about one magnetic run in fifty ended in another state."}, "notes": ["The moments are spins alone, and a site's is that within a sphere whose radius is about 0.4 of its atom's shortest bond.", "A label such as Cr1 counts that element's sites, in the structure's order."], "caution": "Some of these results are doubtful; see the notes after them.", "values": {"magnetic_order": "ferrimagnetic", "kind_of_order_is_decided_in_this_method": false, "net_moment_μB_per_formula_unit": 1.67, "magnetisation_T": 0.05, "site_moments_μB": {"Cr1": -2.64, "Cr2": 2.68, "Cr3": 2.57, "Nb1": 0.49, "Nb2": -0.44, "S1": 0.04, "S3": -0.03}, "list_of_orders": [{"order": "the ground state's order (spins opposed in none of the Cr1–Cr1 pairs at 3.12 Å and all of the Cr1–Cr3 pairs at 6.98 Å)", "energy_meV_per_magnetic_atom": -0.1}, {"order": "spins opposed in none of the Cr1–Cr1 pairs at 3.12 Å and 2/3 of the Cr1–Cr3 pairs at 6.98 Å", "energy_meV_per_magnetic_atom": -0.1}, {"order": "spins opposed in none of the Cr1–Cr1 pairs at 3.12 Å and half of the Cr1–Cr3 pairs at 6.98 Å", "energy_meV_per_magnetic_atom": -0.1}, {"order": "parallel spins on Cr1, Cr2 and Cr3 with Nb1 and Nb2 opposed", "energy_meV_per_magnetic_atom": 0}, {"order": "spins opposed in all of the Cr1–Cr1 pairs at 3.12 Å and all of the Cr1–Cr3 pairs at 6.98 Å", "energy_meV_per_magnetic_atom": 3.7}]}, "structure": {"cell": {"a": 11.971, "c": 9.377}, "sites": [["Ba", "3e", 0.3782, 0, 0], ["Ba", "3f", 0.3168, 0, 0.5], ["Ba", "6g", 0.0444, 0.7072, 0.2433], ["Cr", "2c", 0, 0, 0.3336], ["Cr", "2d", "1/3", "2/3", 0.101], ["Cr", "2d", "1/3", "2/3", 0.4356], ["Nb", "1a", 0, 0, 0], ["Nb", "2d", "1/3", "2/3", 0.7554], ["S", "3f", 0.8444, 0, 0.5], ["S", "6g", 0.014, 0.1648, 0.8234], ["S", "6g", 0.1643, 0.5196, 0.2671], ["S", "6g", 0.188, 0.6889, 0.5878], ["S", "6g", 0.1872, 0.6877, 0.9416]], "relaxed_in": "r²SCAN", "starting_structure": "a guess, made by putting other elements into another crystal's structure, and relaxing or resizing it with learned potentials"}, "ground_state": {"method": "r²SCAN", "program": "dft", "energy_above_hull_meV_per_atom": 0}, "notes_on_the_results": {"notes": ["By their coarse meshes of k-points, the list's energies can be several meV off.", "The magnetic order is undecided, since the lowest states are too close to rank with confidence. One of them has opposed spins and no net moment, and the values are for another. Spins are parallel out to 6.26 Å, and opposed in all of the Cr1–Cr3 pairs at 6.98 Å and in none of the Cr3–Cr3 pairs at 7.02 Å.", "This is the lowest state found from 112 collinear starts. The list's distances and energies, per Cr, are from rougher runs with fewer k-points, on the structure relaxed from parallel spins. With the full k-points, and relaxed only where that promised a gain, this state lies 0.2 meV per Cr below the state whose large Cr spins are parallel. Relaxing this order promised next to no gain, so its structure is the one to which the parallel start relaxed. In the rougher runs, an opposed order at +3.7 meV per Cr has a gap in r²SCAN that is 0.21 eV wider than parallel spins'. The list leaves out further states, from −0.1 up.", "Without a U, the gap in r²SCAN of a compound with moments on an open d shell can be several times too narrow."]}}